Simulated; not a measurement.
{"property": "wetting of a surface by a metal: the energies of its first pseudomorphic layers", "metal": "Au", "substrate": "TiN(111), with a full layer of O in the places of the next N", "series": ["Whole layers on TiN(111), with a full layer of O in the places of the next N, by the metal", "Whole layers of Au, by the substrate"], "slab": "The slab was cut from the bulk crystal, with 7 atomic layers, of which 4 are Ti. The lowest 3 are held at the bulk's places. A held layer of O covers its back. Its cell has 9 atoms. The full, ordered layer is an idealised ending.", "method": "Plane-wave PAW DFT, with a dipole correction, a 16×16 k-mesh and 0.15 eV of Gaussian smearing, from which the energies are extrapolated to none. r²SCAN+rVV10 (cutoff 570 eV) chose the structures. PBEsol (510 eV), rev-vdW-DF2 (510 eV) and RPBE (510 eV) relaxed those again wherever they give a value, with no wider search. All are on r²SCAN+rVV10's lattice. In the DFT code each final energy had a search for lower electronic states with collinear spins, which doesn't try every magnetic order. There is no spin–orbit, zero-point or thermal term, and no vibrations were calculated. The free atom is in each method's lowest state, which needn't be the real atom's.", "search": "Each layer has one atom in the face's smallest cell. It was relaxed from several symmetric places on each of the lowest stacks so far. Each method then relaxed the best again from a shifted start with no symmetry, while the other places may be saddles. The face's smallest cell allows nothing with a longer period, such as a slightly denser or looser layer, a dislocation, a ripple, or an alloy or antiferromagnetic order within a layer, any of which could lie lower. The clean face is unreconstructed too, which favours wetting where the real one reconstructs.", "definitions": "A layer's energy is the best stack's with it less the best without it, for each atom, over the unstrained bulk metal. If the first is negative, a whole layer is lower than large islands on this bare surface, so the metal wets it in equilibrium. If it's positive, this pseudomorphic layer alone doesn't wet.", "known_errors": "This method missed our own mark against measurements. In r²SCAN+rVV10 the first layer's sign gave the observed growth in 29 of 35 pairs, and wrongly said 'wets' in 1 and 'does not wet' in 5, while guessing that metals alone are wetted gets 29. Most of the latter misses are cobalt's. Real growth needn't be in equilibrium, and no nitride or carbide was among those pairs. On twelve of their own faces, metals' layers, which should be zero, were within 0.04 eV of it (about 1% of their cohesive energies). The smallest cell can hold a layer that isn't stable. ", "doubts": ["Some of these results are doubtful; see the notes after them."], "layers'_energies_over_the_bulk_metal_eV": {"layer 1": {"r²SCAN+rVV10": 0.82, "PBEsol": 0.89, "rev-vdW-DF2": 0.68, "RPBE": 0.33}, "layer 2": {"r²SCAN+rVV10": 0.17, "PBEsol": 0.15, "rev-vdW-DF2": 0.15, "RPBE": 0.18}, "layer 3": {"r²SCAN+rVV10": 0.01, "PBEsol": 0.01, "rev-vdW-DF2": 0.02, "RPBE": 0.06}}, "agreement_on_the_sign": {"layer 1": "all 4 methods agree", "layer 2": "all 4 methods agree", "layer 3": "too close to tell, as a value is within 0.04 eV of zero"}, "first_layer's_change_of_the_surface_energy_J_per_m2": {"r²SCAN+rVV10": 1.7, "PBEsol": 1.84, "rev-vdW-DF2": 1.4, "RPBE": 0.68}, "first_layer's_binding_against_free_atoms_eV": {"r²SCAN+rVV10": 3.0, "PBEsol": 2.84, "rev-vdW-DF2": 2.69, "RPBE": 2.13}, "free_atom's_unpaired_electrons": {"r²SCAN+rVV10": 1.0, "PBEsol": 1.0, "rev-vdW-DF2": 1.0, "RPBE": 1.0}, "bulk_metal_cohesive_energy_eV": {"r²SCAN+rVV10": 3.82, "PBEsol": 3.73, "rev-vdW-DF2": 3.37, "RPBE": 2.46}, "in_r²SCAN+rVV10": {"surface_cell_ang": [[2.587, -1.494], [0.0, 2.987]], "bulk_metal": "fcc, with a = 4.101 Å", "principal_strains_of_the_layers_percent": {"against its own fcc (111)": [3.0, 3.0]}, "clean_slab": {"work_function_eV": 5.64}, "with 1 layer": {"neighbours_beneath_from_the_first_layer_up": ["3 O at 3.37 Å and 1 Ti at 3.82 Å, and straight above Ti at a depth of 3.82 Å"], "top_layer's_other_places_over_this_one_eV": {"1 O at 2.95 Å, and straight above O at a depth of 2.95 Å": 0.0}, "bader_charges_from_the_first_layer_up_e": [0.02], "Hirshfeld_moments_from_the_first_layer_up_muB": [0.0], "top_layer's_d_band_centre_within_-10_to_8_eV_of_the_Fermi_level_eV": -2.56, "work_function_eV": 5.81, "atoms_ang": ["O 0.000 0.000 2.000", "Ti 1.725 0.000 2.950", "N 0.862 1.494 4.170", "Ti 0.000 0.000 5.389", "N 1.725 0.000 6.606", "Ti 0.862 1.494 7.812", "N 0.000 0.000 9.054", "Ti 1.725 0.000 10.295", "O 0.862 1.494 11.222", "Au 1.725 0.000 14.118"]}, "with 2 layers": {"neighbours_beneath_from_the_first_layer_up": ["1 O at 2.51 Å, and straight above O at a depth of 2.51 Å", "3 Au at 2.88 Å, and straight above N at a depth of 7.02 Å"], "bader_charges_from_the_first_layer_up_e": [0.1, 0.0], "Hirshfeld_moments_from_the_first_layer_up_muB": [0.0, 0.0], "top_layer's_d_band_centre_within_-10_to_8_eV_of_the_Fermi_level_eV": -3.49, "work_function_eV": 5.37, "atoms_ang": ["O 0.000 0.000 2.000", "Ti 1.725 0.000 2.950", "N 0.862 1.494 4.170", "Ti 0.000 0.000 5.389", "N 1.725 0.000 6.610", "Ti 0.862 1.493 7.825", "N 0.000 0.000 9.057", "Ti 1.725 0.000 10.273", "O 0.863 1.493 11.268", "Au 0.865 1.488 13.778", "Au 2.590 -1.499 16.080"]}, "with 3 layers": {"neighbours_beneath_from_the_first_layer_up": ["1 O at 2.43 Å, and straight above O at a depth of 2.43 Å", "3 Au at 2.83 Å, and straight above N at a depth of 6.90 Å", "3 Au at 2.86 Å, and straight above Ti at a depth of 7.97 Å"], "bader_charges_from_the_first_layer_up_e": [0.09, 0.07, -0.04], "Hirshfeld_moments_from_the_first_layer_up_muB": [0.0, 0.0, 0.0], "top_layer's_d_band_centre_within_-10_to_8_eV_of_the_Fermi_level_eV": -3.52, "work_function_eV": 5.23, "atoms_ang": ["O 0.000 0.000 2.000", "Ti 1.725 0.000 2.950", "N 0.862 1.494 4.170", "Ti 0.000 0.000 5.389", "N 1.724 0.000 6.610", "Ti 0.862 1.494 7.828", "N 0.000 0.000 9.059", "Ti 1.725 0.000 10.268", "O 0.862 1.494 11.275", "Au 0.862 1.495 13.708", "Au 2.586 -1.491 15.957", "Au 4.310 -4.477 18.236"]}}, "notes_on_the_results": {"doubts": ["With the stack of 1, a layer moved from r²SCAN+rVV10's structure by 1.9 Å in RPBE, so that energy is of another structure, which also affects any that is counted from it.", "With the stack of 2, a layer moved from r²SCAN+rVV10's structure by 2.4 Å in RPBE, so that energy is of another structure, which also affects any that is counted from it.", "With the stack of 3, a layer moved from r²SCAN+rVV10's structure by 2.3 Å in RPBE, so that energy is of another structure, which also affects any that is counted from it."]}, "run_times": ["r²SCAN+rVV10 relaxation of a clean slab (9 atoms): 68 s on 16 vCPUs (AMD EPYC).", "r²SCAN+rVV10 relaxation of whole layers, with the search for lower states, in the DFT code, 23 runs (10 to 12 atoms): 83 to 1,033 s each on 8 vCPUs (AMD EPYC, Intel Xeon).", "r²SCAN+rVV10 relaxation of whole layers from a shifted start, with no symmetry, in the DFT code, 3 runs (10 to 12 atoms): 24 to 68 s each on 8 vCPUs (AMD EPYC).", "PBEsol relaxation of a clean slab (9 atoms): 6 s on 16 vCPUs (AMD EPYC).", "PBEsol relaxation of whole layers, with the search for lower states, in the DFT code, 3 runs (10 to 12 atoms): 46 to 110 s each on 8 vCPUs (AMD EPYC).", "PBEsol relaxation of whole layers from a shifted start, with no symmetry, in the DFT code, 3 runs (10 to 12 atoms): 19 to 44 s each on 8 vCPUs (AMD EPYC).", "rev-vdW-DF2 relaxation of a clean slab (9 atoms): 8 s on 16 vCPUs (AMD EPYC).", "rev-vdW-DF2 relaxation of whole layers, with the search for lower states, in the DFT code, 3 runs (10 to 12 atoms): 41 to 116 s each on 8 vCPUs (AMD EPYC).", "rev-vdW-DF2 relaxation of whole layers from a shifted start, with no symmetry, in the DFT code, 3 runs (10 to 12 atoms): 19 to 51 s each on 8 vCPUs (AMD EPYC).", "RPBE relaxation of a clean slab (9 atoms): 7 s on 16 vCPUs (AMD EPYC).", "RPBE relaxation of whole layers, with the search for lower states, in the DFT code, 3 runs (10 to 12 atoms): 38 to 229 s each on 8 vCPUs (AMD EPYC).", "RPBE relaxation of whole layers from a shifted start, with no symmetry, in the DFT code, 3 runs (10 to 12 atoms): 24 to 62 s each on 8 vCPUs (AMD EPYC).", "r²SCAN+rVV10 single point of a clean slab, with the search for lower states, in the DFT code (9 atoms): 57 s on 16 vCPUs (AMD EPYC).", "r²SCAN+rVV10 states of a free atom in the DFT code (1 atoms): 41 s on 8 vCPUs (AMD EPYC).", "r²SCAN+rVV10 relaxation of a bulk metal in the DFT code (1 atoms): 11 s on 8 vCPUs (AMD EPYC).", "PBEsol single point of a clean slab, with the search for lower states, in the DFT code (9 atoms): 28 s on 16 vCPUs (AMD EPYC).", "PBEsol states of a free atom in the DFT code (1 atoms): 11 s on 8 vCPUs (AMD EPYC).", "PBEsol relaxation of a bulk metal in the DFT code (1 atoms): 8 s on 8 vCPUs (AMD EPYC).", "rev-vdW-DF2 single point of a clean slab, with the search for lower states, in the DFT code (9 atoms): 32 s on 16 vCPUs (AMD EPYC).", "rev-vdW-DF2 states of a free atom in the DFT code (1 atoms): 26 s on 8 vCPUs (AMD EPYC).", "rev-vdW-DF2 relaxation of a bulk metal in the DFT code (1 atoms): 9 s on 8 vCPUs (AMD EPYC).", "RPBE single point of a clean slab, with the search for lower states, in the DFT code (9 atoms): 29 s on 16 vCPUs (AMD EPYC).", "RPBE states of a free atom in the DFT code (1 atoms): 12 s on 8 vCPUs (AMD EPYC).", "RPBE relaxation of a bulk metal in the DFT code (1 atoms): 10 s on 8 vCPUs (AMD EPYC)."]}